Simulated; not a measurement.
{"formula": "FrK4H5", "space_group": "C2/m", "property": "band gap", "method": {"name": "HSE06, without phonons or spin–orbit coupling, but for the values that name the coupling", "program": "dft", "known_error": "In our tests on 150 semiconductors to which it gave 1 to 4 eV, HSE06 missed the measured gap by 0.3 eV on average, and was up to about 1 eV too narrow in ionic ones."}, "notes": ["The change that spin–orbit coupling makes to the gap is from HSE06 made self-consistent with it.", "Coordinates of k are in the reciprocal axes of the conventional cell.", "The remaining notes are on the crystal's structure and ground state.", "Nearly all the compounds of Fr from which the hull is built are copies of like elements' compounds, so a missing competing phase is likelier than usual."], "values": {"band_gap_eV": 3.72, "gap_type": "indirect", "valence_top_at": "zone-boundary point k = (0, 0, 0.5)", "conduction_bottom_at": "zone-boundary point k = (0.5, 0.5, −0.5)", "least_direct_gap_eV": 3.79, "least_direct_gap_at": "zone-boundary point k = (0, 0, 0.5)", "band_gap_with_spin_orbit_eV": 3.69, "least_direct_gap_with_spin_orbit_eV": 3.77}, "structure": {"cell": {"a": 13.542, "b": 4.083, "c": 10.101, "beta": 119.25}, "sites": [["Fr", "2a", 0, 0, 0], ["K", "4i", 0.199, 0, 0.7916], ["K", "4i", 0.4003, 0, 0.5931], ["H", "2c", 0, 0, 0.5], ["H", "4i", 0.2078, 0, 0.3184], ["H", "4i", 0.3877, 0, 0.1175]], "relaxed_in": "r²SCAN+rVV10", "starting_structure": "a guess, made by putting other elements into another crystal's structure, with its cell estimated from like compounds, by learned potentials and a fit to DFT's volumes"}, "ground_state": {"method": "r²SCAN+rVV10", "program": "dft", "energy_above_hull_meV_per_atom": 20, "band_gap_eV": 3.06, "band_gap_with_spin_orbit_eV": 3.05, "magnetic_order": "none"}, "run_times": {"this_property": ["HSE06 single point (10 atoms, 24 k-points): 8 s on 16 vCPUs (Intel Xeon).", "HSE06 single point with band energies (10 atoms, 24 k-points, bands at 2 k-points): 13 s on 16 vCPUs (Intel Xeon).", "HSE06+SOC single point with band energies (10 atoms, 24 k-points, bands at 2 k-points): 5.3 min on 32 vCPUs (Intel Xeon).", "Together these used 2.9 vCPU-hours."]}}